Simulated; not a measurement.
{"material": "P6₃/mmc WS₂(0001) on Pnma GdScO₃(110)", "family": "junctions of semiconductors and insulators", "design": {"substrate": "GdScO3", "film": "WS2", "fit": 1}, "method": "One abrupt interface between two stoichiometric slabs in vacuum, at 0 K, with the film strained to the substrate. Each crystal was relaxed beforehand in r²SCAN+rVV10 in VASP. The learned potential PET-MAD ranked its faces and endings, and with D3 chose the arrangement, and but for a ferromagnet set the film's thinning and inner displacements and each slab's far face, which DFT holds as they are. r²SCAN+rVV10 in our DFT code (PAW, 480 eV, dipole correction) relaxed up to 6 Å on each side of the interface, and the same atoms of each slab alone, for up to three pairs of endings. The values are those of the pair with the highest work of separation less what its two cuts cost in the potential. Band edges are those of the unstrained bulk crystals in HSE06, plus any spin–orbit shift from r²SCAN in VASP, lined up by the atoms' potentials in each slab's middle, and followed to the interface along any field there.", "check_against_measurements": {"summary": "The valence offsets were compared with published measurements on 103 pairs, whatever face was measured, and the conduction offsets on 40, many of them derived from measured gaps. They were 0.91 and 0.93 eV off (root mean square). Half of the valence offsets were within 0.38 eV, but 19 missed by over 1 eV, and the worst by 3.9 eV. Sorted afterwards, those with a face that is said to be made neutral by a partly filled plane, or with a warning of a field, did no better than predicting no change, and those with a gap of over 6 eV were about 1.2 eV off. The work and the dipole are unchecked. About a fifth of the library was added after this comparison: most of its magnets, ordered alloys and semimetals, every crystal of over 24 atoms, and those with Pr, Nd or a noble gas.", "properties": {"valence offset": {"bar": "missed, with a mean error in a change of 0.92 eV, against a bar of 0.35 and 1.76 for predicting no change", "least_change_taken_as_resolved": "0.95 eV"}, "conduction offset": {"bar": "missed, with a mean error in a change of 0.70 eV, against a bar of 0.35 and 1.42 for predicting no change", "least_change_taken_as_resolved": "0.95 eV"}}}, "warnings": ["The 4f electrons of Gd are held in the core, as for a trivalent atom.", "Nothing tests whether the two crystals would react, or whether this interface could be grown. Other faces, endings or oxygen contents can give very different values."], "caution": "Some of these results are doubtful; see the notes after them.", "substrate": {"formula": "GdScO3", "space_group": "Pnma", "lattice_lengths_A": [5.74, 7.91, 5.451], "face": "(110)", "cells_in_the_ending": 1, "outer_planes_before_relaxing": "Gd, O₂ at 0.4 Å, O at 0.9 Å, Sc₂ at 1.5 Å", "hse06_gap_eV": 6.28, "spin_orbit_coupling_included": true, "bare_ionisation_energy_eV": 5.73, "bare_electron_affinity_eV": -0.55}, "film": {"formula": "WS2", "space_group": "P6_3/mmc", "lattice_lengths_A": [3.167, 3.167, 12.419], "face": "(0001)", "cells_in_the_ending": 1, "outer_planes_before_relaxing": "S, W at 1.6 Å", "hse06_gap_eV": 1.5, "spin_orbit_coupling_included": true, "bare_ionisation_energy_eV": 5.51, "bare_electron_affinity_eV": 4.01}, "fit": "6 cells of WS₂(0001) on 1 of GdScO₃(110), with [1-100] along [001], in 53.3 Å² and 152 atoms; the film is strained by +2.9% and −0.6% in the plane and +0.0% along its normal", "values": {"valence_offset_eV": 0.48, "conduction_offset_eV": -4.3, "work_of_separation_J_per_m2": 0.38, "shortest_distance_across_A": 3.04, "interface_dipole_eV": 0.27, "alignment": "straddling (type I), with the lower conduction edge in WS₂ and the higher valence edge in WS₂"}, "standard_errors": {}, "definitions": {"valence_offset_eV": "The film's valence edge less the substrate's.", "conduction_offset_eV": "The film's conduction edge less the substrate's.", "work_of_separation_J_per_m2": "The energy to part the interface into two relaxed slabs, with the film still strained.", "shortest_distance_across_A": "The shortest distance between an atom of the substrate and one of the film.", "interface_dipole_eV": "How far joining raises the film's levels against the substrate's, from where a common vacuum level puts them."}, "search": ["the learned potential PET-MAD, with D3's dispersion, relaxed 32 placings of 2 pairs of endings, and has a work of separation of 0.59 J/m² for this one", "GdScO₃ ends, before relaxing and in one cell of its face, in Gd, O₂ at 0.4 Å, O at 0.9 Å, Sc₂ at 1.5 Å", "WS₂ ends, before relaxing and in one cell of its face, in S, W at 1.6 Å", "the potential has no spin, and was given Y in place of Gd"], "other_endings": ["in the same DFT with GdScO₃ ending in O₂, GdO at 0.7 Å, Sc₂ at 1.4 Å, GdO at 2.1 Å, which ranks 0.13 J/m² behind: valence offset +2.00 eV, conduction offset −2.78 eV, dipole +0.08 eV and work of separation 0.35 J/m²"], "bonding": "shortest distance across 3.04 Å (S–Gd, the film's atom first); contacts within 1.17 times their covalent radii and 0.7 Å of both atoms' shortest: S–Gd 5.6 per nm² at 3.04–3.45 Å", "structure": {"cell_A": [[5.451, 0.0, 0.0], [0.0, 9.773, 0.0], [0.0, 0.0, 56.0]], "symbols": "Gd O O O Sc Sc O Gd O O O O Gd O Sc Sc O Gd O O O O Gd O Sc Sc O Gd O O O O Gd O Sc Sc O Gd O O O O Gd O Sc Sc O Gd O O O O Gd O Sc Sc O Gd O O O O Gd O Sc Sc O Gd O O O O Gd O Sc Sc O O O Gd S W S S W S S W S S W S S W S S W S S W S S W S S W S S W S S W S S W S S W S S W S S W S S W S S W S S W S S W S S W S S W S S W S S W S S W S", "substrate_atoms": 80, "positions_from_the_learned_potential_A": [[5.38, 0.52, 6.79], [0.87, 8.33, 6.88], [3.3, 0.3, 6.97], [4.71, 2.64, 7.29], [2.9, 2.1, 7.96], [0.08, 6.92, 7.99], [1.11, 0.94, 8.54], [2.5, 8.82, 8.66], [2.06, 3.77, 8.73], [4.59, 5.44, 9.05], [1.66, 6.76, 9.12], [4.68, 8.32, 9.18], [0.0, 3.38, 9.25], [3.76, 1.38, 9.61], [5.45, 0.32, 10.25], [2.78, 5.21, 10.02], [1.65, 9.02, 10.75], [0.11, 6.95, 11.05], [0.7, 2.11, 11.07], [3.78, 3.77, 11.24], [1.11, 4.98, 11.36], [3.43, 6.64, 11.55], [2.82, 1.78, 11.63], [4.39, 9.53, 11.9], [2.73, 8.43, 12.44], [0.0, 3.54, 12.44], [1.04, 7.36, 13.04], [2.63, 5.35, 13.31], [2.05, 0.43, 13.36], [4.41, 2.1, 13.56], [1.68, 3.3, 13.64], [4.77, 4.97, 13.84], [5.35, 0.05, 13.89], [3.77, 7.81, 14.16], [0.0, 6.74, 14.76], [2.73, 1.86, 14.76], [1.68, 5.67, 15.36], [0.1, 3.67, 15.63], [0.68, 8.52, 15.68], [3.77, 0.41, 15.88], [1.04, 1.62, 15.96], [3.41, 3.28, 16.16], [2.83, 8.13, 16.21], [4.41, 6.13, 16.48], [2.73, 5.06, 17.08], [0.0, 0.17, 17.08], [1.04, 3.99, 17.68], [2.63, 1.98, 17.95], [2.05, 6.83, 18.0], [4.41, 8.5, 18.2], [1.68, 9.7, 18.28], [4.77, 1.6, 18.49], [5.35, 6.45, 18.53], [3.77, 4.44, 18.8], [0.0, 3.37, 19.41], [2.73, 8.26, 19.41], [1.66, 2.25, 19.94], [0.11, 0.27, 20.22], [0.72, 5.16, 20.27], [3.85, 6.83, 20.48], [1.05, 8.03, 20.58], [3.42, 9.7, 20.76], [2.85, 4.85, 20.84], [4.36, 2.79, 21.07], [2.73, 1.7, 21.62], [0.08, 6.57, 21.82], [1.02, 0.66, 22.21], [2.77, 8.38, 22.58], [1.97, 3.51, 22.63], [4.4, 5.03, 22.72], [1.91, 6.33, 22.76], [4.82, 8.01, 23.1], [5.25, 2.94, 23.18], [3.85, 1.06, 23.3], [0.2, 9.69, 23.89], [2.85, 4.86, 23.89], [2.0, 9.11, 24.49], [0.65, 1.72, 24.82], [3.67, 3.41, 24.87], [2.7, 1.43, 25.12], [0.65, 5.16, 49.21], [1.55, 3.53, 47.65], [0.65, 5.16, 46.1], [1.55, 3.53, 43.05], [0.65, 5.16, 41.49], [1.55, 3.53, 39.94], [0.65, 5.16, 36.84], [1.55, 3.53, 35.29], [0.65, 5.16, 33.73], [1.57, 3.54, 30.67], [0.67, 5.17, 29.11], [1.58, 3.52, 27.58], [0.65, 8.42, 49.21], [1.55, 6.79, 47.65], [0.65, 8.42, 46.1], [1.55, 6.78, 43.05], [0.65, 8.41, 41.49], [1.55, 6.78, 39.94], [0.65, 8.41, 36.84], [1.55, 6.79, 35.29], [0.65, 8.41, 33.73], [1.58, 6.78, 30.67], [0.67, 8.41, 29.13], [1.58, 6.8, 27.55], [3.37, 6.79, 49.21], [4.27, 5.16, 47.65], [3.38, 6.79, 46.1], [4.28, 5.16, 43.05], [3.38, 6.78, 41.49], [4.28, 5.16, 39.94], [3.37, 6.79, 36.84], [4.27, 5.16, 35.29], [3.37, 6.79, 33.73], [4.3, 5.16, 30.67], [3.4, 6.79, 29.11], [4.29, 5.16, 27.56], [0.65, 1.9, 49.21], [1.55, 0.27, 47.65], [0.65, 1.9, 46.1], [1.55, 0.27, 43.05], [0.65, 1.9, 41.49], [1.55, 0.27, 39.94], [0.65, 1.9, 36.84], [1.55, 0.27, 35.29], [0.65, 1.9, 33.73], [1.58, 0.27, 30.7], [0.67, 1.9, 29.15], [1.58, 0.27, 27.61], [3.37, 0.27, 49.21], [4.27, 8.41, 47.65], [3.38, 0.27, 46.1], [4.28, 8.41, 43.05], [3.38, 0.27, 41.49], [4.28, 8.41, 39.94], [3.37, 0.27, 36.84], [4.27, 8.41, 35.29], [3.37, 0.27, 33.73], [4.29, 8.41, 30.69], [3.41, 0.27, 29.15], [4.3, 8.43, 27.56], [3.37, 3.53, 49.21], [4.27, 1.9, 47.65], [3.38, 3.53, 46.1], [4.28, 1.9, 43.05], [3.38, 3.53, 41.49], [4.28, 1.9, 39.94], [3.37, 3.53, 36.84], [4.27, 1.9, 35.29], [3.37, 3.53, 33.73], [4.3, 1.92, 30.7], [3.4, 3.54, 29.13], [4.3, 1.9, 27.61]], "relaxed_positions_A": [[5.38, 0.52, 6.79], [0.87, 8.33, 6.88], [3.3, 0.3, 6.97], [4.71, 2.64, 7.29], [2.9, 2.1, 7.96], [0.08, 6.92, 7.99], [1.11, 0.94, 8.54], [2.5, 8.82, 8.66], [2.06, 3.77, 8.73], [4.59, 5.44, 9.05], [1.66, 6.76, 9.12], [4.68, 8.32, 9.18], [0.0, 3.38, 9.25], [3.76, 1.38, 9.61], [5.45, 0.32, 10.25], [2.78, 5.21, 10.02], [1.65, 9.02, 10.75], [0.11, 6.95, 11.05], [0.7, 2.11, 11.07], [3.78, 3.77, 11.24], [1.11, 4.98, 11.36], [3.43, 6.64, 11.55], [2.82, 1.78, 11.63], [4.39, 9.53, 11.9], [2.73, 8.43, 12.44], [0.0, 3.54, 12.44], [1.04, 7.36, 13.04], [2.63, 5.35, 13.31], [2.05, 0.43, 13.36], [4.41, 2.1, 13.56], [1.68, 3.3, 13.64], [4.77, 4.97, 13.84], [5.35, 0.05, 13.89], [3.77, 7.81, 14.16], [0.0, 6.74, 14.76], [2.73, 1.86, 14.76], [1.68, 5.67, 15.36], [0.1, 3.67, 15.63], [0.68, 8.52, 15.68], [3.77, 0.41, 15.88], [1.04, 1.62, 15.96], [3.41, 3.28, 16.16], [2.83, 8.13, 16.21], [4.41, 6.13, 16.48], [2.73, 5.06, 17.08], [0.0, 0.17, 17.08], [1.04, 3.99, 17.68], [2.63, 1.98, 17.95], [2.05, 6.83, 18.0], [4.41, 8.5, 18.2], [1.68, 9.7, 18.28], [4.77, 1.6, 18.49], [5.35, 6.45, 18.53], [3.77, 4.44, 18.8], [0.0, 3.37, 19.41], [2.73, 8.26, 19.41], [1.66, 2.29, 19.99], [0.1, 0.26, 20.24], [0.67, 5.14, 20.33], [3.83, 6.84, 20.52], [1.06, 8.0, 20.61], [3.39, 9.7, 20.76], [2.83, 4.83, 20.83], [4.37, 2.75, 21.09], [2.72, 1.69, 21.63], [0.06, 6.57, 21.84], [1.04, 0.64, 22.29], [2.72, 8.4, 22.59], [2.01, 3.43, 22.74], [4.39, 5.03, 22.74], [1.87, 6.3, 22.8], [4.81, 8.0, 23.14], [5.25, 2.95, 23.2], [3.84, 1.03, 23.32], [0.17, 9.67, 23.94], [2.83, 4.88, 23.89], [1.97, 9.1, 24.59], [0.55, 1.69, 24.94], [3.66, 3.49, 25.0], [2.67, 1.48, 25.11], [0.7, 5.17, 49.35], [1.6, 3.54, 47.79], [0.7, 5.17, 46.24], [1.6, 3.53, 43.18], [0.7, 5.16, 41.63], [1.6, 3.54, 40.08], [0.7, 5.17, 36.98], [1.6, 3.54, 35.42], [0.7, 5.17, 33.87], [1.57, 3.55, 30.77], [0.67, 5.17, 29.2], [1.57, 3.53, 27.66], [0.7, 8.42, 49.35], [1.6, 6.79, 47.79], [0.7, 8.42, 46.24], [1.6, 6.79, 43.18], [0.7, 8.42, 41.63], [1.6, 6.79, 40.08], [0.7, 8.42, 36.98], [1.6, 6.79, 35.42], [0.7, 8.42, 33.87], [1.58, 6.79, 30.75], [0.68, 8.42, 29.21], [1.57, 6.8, 27.64], [3.43, 6.79, 49.35], [4.32, 5.17, 47.79], [3.43, 6.8, 46.24], [4.33, 5.16, 43.18], [3.43, 6.79, 41.63], [4.33, 5.16, 40.08], [3.43, 6.79, 36.98], [4.33, 5.17, 35.42], [3.43, 6.79, 33.87], [4.3, 5.18, 30.76], [3.4, 6.8, 29.2], [4.29, 5.17, 27.65], [0.7, 1.91, 49.35], [1.6, 0.28, 47.79], [0.7, 1.91, 46.24], [1.6, 0.28, 43.18], [0.7, 1.91, 41.63], [1.6, 0.28, 40.08], [0.7, 1.91, 36.98], [1.6, 0.28, 35.42], [0.7, 1.91, 33.87], [1.57, 0.28, 30.78], [0.68, 1.92, 29.23], [1.58, 0.29, 27.69], [3.43, 0.28, 49.35], [4.32, 8.42, 47.79], [3.43, 0.28, 46.24], [4.33, 8.42, 43.18], [3.43, 0.28, 41.63], [4.33, 8.42, 40.08], [3.43, 0.28, 36.98], [4.33, 8.42, 35.42], [3.43, 0.28, 33.87], [4.3, 8.42, 30.77], [3.41, 0.28, 29.24], [4.3, 8.44, 27.65], [3.43, 3.54, 49.35], [4.32, 1.91, 47.79], [3.43, 3.54, 46.24], [4.33, 1.91, 43.18], [3.43, 3.54, 41.63], [4.33, 1.91, 40.08], [3.43, 3.54, 36.98], [4.33, 1.91, 35.42], [3.43, 3.54, 33.87], [4.3, 1.92, 30.78], [3.4, 3.55, 29.22], [4.3, 1.91, 27.68]], "largest_force_eV_per_A": 0.025}, "notes_on_the_results": {"known_limit": "An outer plane is only partly filled on GdScO₃(110) (which keeps O₂ of a plane of GdO₄). Such a face's bare levels may be far from a real surface's, and so may the line-up where the crystals hardly bond. The comparison with measurements didn't count these among its partly filled polar planes. Where our DFT code holds a lanthanide's 4f shell in the core, it uses pslibrary's PAW files with an added f projector. That projector was set by agreement with VASP, so a repeat in VASP isn't wholly independent. Where a line on other endings gives only their values, their warnings weren't printed. Such an ending may have a field, charge in its bands, next to no gap or rearranged atoms, as about half of those in a test of junctions did."}, "run_times": ["structure search with the learned potential PET-MAD and D3 (152 atoms): 388 s on 16 vCPUs (AMD EPYC).", "r²SCAN+rVV10 potentials and edges of a bulk crystal in our DFT code (20 atoms): 10 s on 16 vCPUs (AMD EPYC).", "HSE06 band edges of a bulk crystal in our DFT code (20 atoms): 62 s on 60 vCPUs (AMD EPYC).", "r²SCAN+rVV10 potentials and edges of a bulk crystal in our DFT code (6 atoms): 7 s on 16 vCPUs (AMD EPYC).", "HSE06 band edges of a bulk crystal in our DFT code (6 atoms): 10 s on 16 vCPUs (AMD EPYC).", "r²SCAN+rVV10 relaxation of a slab in our DFT code, 6 runs (80 to 152 atoms): 171 to 10,800 s each on 16 vCPUs (AMD EPYC, Intel Xeon).", "r²SCAN+rVV10 single point of a slab in our DFT code, 4 runs (80 to 152 atoms): 51 to 1,162 s each on 16 vCPUs (AMD EPYC).", "r²SCAN+rVV10 relaxation of a slab in our DFT code (72 atoms): 86 s on 16 vCPUs (Intel Xeon).", "r²SCAN+rVV10 single point of a slab in our DFT code (72 atoms): 47 s on 16 vCPUs (Intel Xeon)."]}